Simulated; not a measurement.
{"material": "Fm-3m Ni(100) on Pnna GeAsSe(001)", "family": "metals on semiconductors and insulators", "design": {"substrate": "GeAsSe", "film": "Ni", "fit": 1}, "method": "One abrupt interface between two stoichiometric slabs in vacuum, at 0 K, with the film strained to the substrate. Indices are on the axes of each space group's standard setting. Each crystal was relaxed beforehand in r²SCAN+rVV10 in VASP. The learned potential PET-MAD ranked its faces and endings, and with D3 chose the arrangement, and but for magnetic metals and some other magnets set the film's thinning and inner displacements and each slab's far face, which DFT holds as they are. r²SCAN+rVV10 in our DFT code (PAW, 480 eV, dipole correction) relaxed up to 6 Å on each side of the interface, and the same atoms of each slab alone, for up to three pairs of endings. The values are those of the pair with the highest work of separation less the cost of its two cuts, which is the potential's less what the bare slabs gain in DFT. Band edges are those of the unstrained bulk crystals in HSE06, plus any spin–orbit shift from r²SCAN in VASP, lined up by the atoms' potentials in each slab's middle, and followed to the interface along any field there.", "check_against_measurements": {"summary": "The barriers were compared with published measurements on 249 pairs, whatever face was measured and with a pair's two barriers related by its measured gap, and were 0.45 eV off for electrons and 0.53 for holes (root mean square), with the largest misses on wide gaps. Their differences between two substrates under one metal beat predicting none, though for electrons only narrowly without the gaps of over 5 eV, but those between two metals on one substrate didn't: they were 0.44 eV off against 0.38, though 70% of those measured at 0.2 eV or more had the right sign. The works were compared with those of 62 pairs, mostly from liquid drops on ceramics or glass and then raised by 28% (the median by which the solid metals' calculated surface energies exceed their liquids' measured surface tensions), and were 0.76 J/m² too high on average, most of all on nitrides, SiC and diamond, and their differences were worse than predicting none (1.04 against 0.54 J/m²). The dipole is unchecked. Where two metals' barriers were calculated to differ by 0.65 eV or more, the measured difference was typically a third of that, so a ranking of metals is the calculation's, and may not hold in real contacts. The 25 electron barriers that were calculated at 0.6 eV or less, with 1.5 eV or more for holes, were 0.5 eV too low on average. About a fifth of the library was added after this comparison: most of its magnets, ordered alloys and semimetals, every crystal of over 24 atoms, and those with Pr, Nd or a noble gas. Eleven electron barriers with those metals, seven of them Cr's, were then 0.77 eV off, or 0.43 without Cr on BN, which was 2.2 eV too low. Three more were stopped unfinished.", "properties": {"electron barrier": {"bar": "missed, with an error in a change of substrate of 0.63 eV, against a bar of 0.40 and 1.31 for predicting no change", "least_change_taken_as_resolved": "0.65 eV"}, "hole barrier": {"bar": "missed, with an error in a change of substrate of 0.80 eV, against a bar of 0.40 and 1.71 for predicting no change", "least_change_taken_as_resolved": "0.8 eV"}}, "failed": {"a barrier's change between two metals on one substrate": "an error of 0.44 eV, against a bar of 0.40 and 0.38 for predicting no change", "work of separation": "an error in a change of 1.04 J/m², against a bar of 0.45 and 0.54 for predicting no change"}}, "known_limit": "Against measurements of liquid metals on crystals with a gap, this method's works of separation did worse than predicting no change. They are those of ideal, clean faces, and can be many times the measured ones, above all on diamond, SiC and nitrides.", "warnings": ["Nothing tests how far the two crystals would react in time, or whether this interface could be grown. Other faces, endings or oxygen contents can give very different values."], "caution": "Some of these results are doubtful; see the notes after them.", "substrate": {"formula": "GeAsSe", "space_group": "Pnna", "lattice_lengths_A": [5.091, 10.189, 11.843], "face": "(001)", "cells_in_the_ending": 1, "outer_planes_before_relaxing": "As₂Se₂, Ge₃ at 1.6 Å, Ge at 1.8 Å", "on_the_relaxed_bare_face": "each element's outermost atom lies at a depth of 0.0 Å for Se, 0.3 Å for As and 1.5 Å for Ge", "hse06_gap_eV": 2.28, "r2scan_rvv10_gap_without_spin_orbit_coupling_eV": 1.83, "spin_orbit_coupling_included": true, "bare_ionisation_energy_eV": 6.04, "bare_electron_affinity_eV": 3.76}, "film": {"formula": "Ni", "space_group": "Fm-3m", "lattice_lengths_A": [3.469, 3.469, 3.469], "face": "(100)", "cells_in_the_ending": 1, "outer_planes_before_relaxing": "Ni, Ni at 1.7 Å", "note": "The lattice lengths are the unstrained crystal's, and the bare levels the strained film's.", "bare_work_function_eV": 4.95}, "fit": "8 cells of Ni(100) on 1 of GeAsSe(001), with [011] along [100], in 51.9 Å² and 104 atoms; the film is strained by +3.8% and +3.8% in the plane and −4.2% along its normal", "values": {"electron_barrier_eV": 1.26, "hole_barrier_eV": 1.01, "work_of_separation_J_per_m2": 2.34, "shortest_distance_across_A": 2.27, "interface_dipole_eV": -0.08}, "standard_errors": {}, "definitions": {"electron_barrier_eV": "The substrate's conduction edge less the Fermi level.", "hole_barrier_eV": "The Fermi level less the substrate's valence edge.", "work_of_separation_J_per_m2": "The energy to part the interface into two relaxed slabs, with the film still strained.", "shortest_distance_across_A": "The shortest distance between an atom of the substrate and one of the film.", "interface_dipole_eV": "How far joining raises the film's levels against the substrate's, from where a common vacuum level puts them."}, "search": ["the learned potential PET-MAD, with D3's dispersion, relaxed 32 placings, and has a work of separation of 2.79 J/m² for this one", "GeAsSe ends, before relaxing and in one cell of its face, in As₂Se₂, Ge₃ at 1.6 Å, Ge at 1.8 Å", "in the search, ferromagnetic Ni kept its bulk's structure throughout"], "other_endings": [], "bonding": "shortest distance across 2.27 Å (Ni–As, the film's atom first); contacts within 1.17 times their covalent radii and 0.7 Å of both atoms' shortest: Ni–As 15.4 per nm² at 2.27–2.32 Å, Ni–Se 15.4 per nm² at 2.31–2.34 Å", "structure": {"cell_A": [[5.091, 0.0, 0.0], [0.0, 10.189, 0.0], [0.0, 0.0, 46.08]], "symbols": "Se Se As As Ge Ge Ge Ge As As Se Se Se Se As As Ge Ge Ge Ge As As Se Se Se Se As As Ge Ge Ge Ge As As Se Se Se Se As As Ge Ge Ge Ge As As Se Se Ni Ni Ni Ni Ni Ni Ni Ni Ni Ni Ni Ni Ni Ni Ni Ni Ni Ni Ni Ni Ni Ni Ni Ni Ni Ni Ni Ni Ni Ni Ni Ni Ni Ni Ni Ni Ni Ni Ni Ni Ni Ni Ni Ni Ni Ni Ni Ni Ni Ni Ni Ni Ni Ni Ni Ni", "substrate_atoms": 48, "positions_from_the_learned_potential_A": [[4.74, 1.58, 6.52], [2.9, 8.61, 6.52], [0.4, 5.96, 6.8], [2.15, 4.23, 6.8], [3.82, 10.19, 8.0], [1.52, 7.64, 8.2], [1.03, 2.56, 8.2], [3.82, 5.1, 8.4], [0.41, 9.31, 9.6], [2.15, 0.88, 9.6], [4.72, 3.49, 9.88], [2.92, 6.7, 9.87], [0.36, 6.69, 12.5], [2.18, 3.5, 12.5], [4.69, 0.87, 12.73], [2.95, 9.32, 12.73], [1.27, 5.09, 13.98], [3.6, 2.55, 14.16], [4.04, 7.64, 14.16], [1.27, 0.0, 14.34], [4.69, 4.22, 15.59], [2.95, 5.97, 15.59], [0.36, 8.6, 15.82], [2.18, 1.59, 15.82], [4.73, 1.59, 18.42], [2.91, 8.6, 18.42], [0.4, 5.97, 18.65], [2.15, 4.22, 18.65], [3.82, 0.0, 19.91], [1.5, 7.64, 20.08], [1.05, 2.55, 20.08], [3.82, 5.09, 20.26], [0.4, 9.32, 21.51], [2.15, 0.87, 21.51], [4.73, 3.5, 21.74], [2.91, 6.69, 21.74], [0.29, 6.64, 24.74], [2.49, 3.97, 24.53], [4.54, 0.8, 24.36], [2.84, 9.15, 24.38], [0.39, 4.41, 25.71], [3.07, 2.09, 25.81], [3.18, 7.04, 25.66], [1.36, 0.33, 25.74], [3.67, 2.42, 28.2], [1.14, 4.94, 28.17], [3.69, 7.49, 28.17], [1.13, 10.04, 28.17], [2.41, 1.12, 39.56], [3.68, 10.04, 37.9], [2.41, 1.12, 36.24], [3.68, 10.04, 34.58], [2.41, 1.12, 32.91], [3.68, 10.04, 31.25], [2.41, 1.12, 29.59], [2.41, 8.77, 39.56], [3.68, 7.49, 37.9], [2.41, 8.77, 36.24], [3.68, 7.49, 34.58], [2.41, 8.77, 32.91], [3.68, 7.49, 31.25], [2.41, 8.77, 29.59], [2.41, 6.22, 39.56], [3.68, 4.95, 37.9], [2.41, 6.22, 36.24], [3.68, 4.95, 34.58], [2.41, 6.22, 32.91], [3.68, 4.95, 31.25], [2.41, 6.22, 29.59], [2.41, 3.67, 39.56], [3.68, 2.4, 37.9], [2.41, 3.67, 36.24], [3.68, 2.4, 34.58], [2.41, 3.67, 32.91], [3.68, 2.4, 31.25], [2.41, 3.67, 29.59], [4.95, 1.12, 39.56], [1.13, 10.04, 37.9], [4.95, 1.12, 36.24], [1.13, 10.04, 34.58], [4.95, 1.12, 32.91], [1.13, 10.04, 31.25], [4.95, 1.12, 29.59], [4.95, 8.77, 39.56], [1.13, 7.49, 37.9], [4.95, 8.77, 36.24], [1.13, 7.49, 34.58], [4.95, 8.77, 32.91], [1.13, 7.49, 31.25], [4.95, 8.77, 29.59], [4.95, 6.22, 39.56], [1.13, 4.95, 37.9], [4.95, 6.22, 36.24], [1.13, 4.95, 34.58], [4.95, 6.22, 32.91], [1.13, 4.95, 31.25], [4.95, 6.22, 29.59], [4.95, 3.67, 39.56], [1.13, 2.4, 37.9], [4.95, 3.67, 36.24], [1.13, 2.4, 34.58], [4.95, 3.67, 32.91], [1.13, 2.4, 31.25], [4.95, 3.67, 29.59]], "relaxed_positions_A": [[4.74, 1.58, 6.52], [2.9, 8.61, 6.52], [0.4, 5.96, 6.8], [2.15, 4.23, 6.8], [3.82, 10.19, 8.0], [1.52, 7.64, 8.2], [1.03, 2.56, 8.2], [3.82, 5.1, 8.4], [0.41, 9.31, 9.6], [2.15, 0.88, 9.6], [4.72, 3.49, 9.88], [2.92, 6.7, 9.87], [0.36, 6.69, 12.5], [2.18, 3.5, 12.5], [4.69, 0.87, 12.73], [2.95, 9.32, 12.73], [1.27, 5.09, 13.98], [3.6, 2.55, 14.16], [4.04, 7.64, 14.16], [1.27, 0.0, 14.34], [4.69, 4.22, 15.59], [2.95, 5.97, 15.59], [0.36, 8.6, 15.82], [2.18, 1.59, 15.82], [4.73, 1.59, 18.42], [2.91, 8.6, 18.42], [0.4, 5.97, 18.65], [2.15, 4.22, 18.65], [3.82, 0.0, 19.91], [1.5, 7.64, 20.08], [1.05, 2.55, 20.08], [3.82, 5.09, 20.26], [0.4, 9.32, 21.51], [2.15, 0.87, 21.51], [4.73, 3.5, 21.74], [2.91, 6.69, 21.74], [0.32, 6.66, 24.71], [2.51, 3.98, 24.52], [4.52, 0.78, 24.34], [2.85, 9.15, 24.36], [0.39, 4.42, 25.66], [3.05, 2.08, 25.8], [3.17, 7.01, 25.61], [1.36, 0.31, 25.7], [3.66, 2.46, 28.18], [1.14, 4.92, 28.13], [3.68, 7.46, 28.14], [1.12, 10.03, 28.14], [2.4, 1.13, 39.56], [3.68, 10.04, 37.9], [2.4, 1.13, 36.24], [3.68, 10.04, 34.58], [2.4, 1.12, 32.92], [3.68, 10.05, 31.28], [2.4, 1.14, 29.58], [2.4, 8.77, 39.56], [3.68, 7.49, 37.9], [2.4, 8.77, 36.24], [3.68, 7.49, 34.58], [2.4, 8.77, 32.93], [3.68, 7.5, 31.29], [2.41, 8.75, 29.61], [2.4, 6.22, 39.56], [3.68, 4.95, 37.9], [2.4, 6.22, 36.24], [3.68, 4.95, 34.58], [2.41, 6.22, 32.92], [3.68, 4.95, 31.28], [2.4, 6.21, 29.6], [2.4, 3.67, 39.56], [3.68, 2.4, 37.9], [2.4, 3.67, 36.24], [3.68, 2.4, 34.58], [2.4, 3.67, 32.92], [3.67, 2.39, 31.27], [2.39, 3.69, 29.59], [4.95, 1.13, 39.56], [1.13, 10.04, 37.9], [4.95, 1.13, 36.24], [1.13, 10.04, 34.58], [4.95, 1.13, 32.92], [1.13, 10.04, 31.29], [4.93, 1.14, 29.57], [4.95, 8.77, 39.56], [1.13, 7.49, 37.9], [4.95, 8.77, 36.24], [1.13, 7.49, 34.58], [4.95, 8.77, 32.93], [1.13, 7.49, 31.29], [4.95, 8.75, 29.62], [4.95, 6.22, 39.56], [1.13, 4.95, 37.9], [4.95, 6.22, 36.24], [1.13, 4.95, 34.58], [4.95, 6.22, 32.92], [1.13, 4.96, 31.28], [4.97, 6.21, 29.58], [4.95, 3.67, 39.56], [1.13, 2.4, 37.9], [4.95, 3.67, 36.24], [1.13, 2.4, 34.58], [4.95, 3.67, 32.92], [1.13, 2.4, 31.28], [4.96, 3.69, 29.59]], "largest_force_eV_per_A": 0.034}, "notes_on_the_results": {"warnings": ["The joined cell has rearranged, moving an atom of As in GeAsSe by 2.2 Å, and another search could end elsewhere.", "The crystals have begun to react or mix, and the values include that. These atoms have lost at least half of their shortest bonds to their own crystal, and are bonded to the other: 1 As of GeAsSe (from As to Ni), 1 As of GeAsSe (from Ge to Ni) and 2 Se of GeAsSe (from Ge to Ni)."]}, "run_times": ["structure search with the learned potential PET-MAD and D3 (104 atoms): 316 s on 16 vCPUs (AMD EPYC).", "r²SCAN+rVV10 potentials and edges of a bulk crystal in our DFT code (24 atoms): 32 s on 16 vCPUs (Intel Xeon).", "HSE06 band edges of a bulk crystal in our DFT code (24 atoms): 33 s on 60 vCPUs (Intel Xeon).", "r²SCAN+rVV10 relaxation of a slab in our DFT code, 3 runs (48 to 104 atoms): 28 to 1,090 s each on 16 vCPUs (AMD EPYC, Intel Xeon).", "r²SCAN+rVV10 single point of a slab in our DFT code (104 atoms): 440 s on 60 vCPUs (AMD EPYC).", "r²SCAN+rVV10 single point of a slab in our DFT code, 2 runs (48 to 56 atoms): 113 to 116 s each on 16 vCPUs (Intel Xeon)."]}